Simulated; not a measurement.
{"material": "P6₃mc GaN(10-10) on Fm-3m CdO(100)", "family": "junctions of semiconductors and insulators", "design": {"substrate": "CdO", "film": "GaN", "fit": 1}, "method": "One abrupt interface between two stoichiometric slabs in vacuum, at 0 K, with the film strained to the substrate. Indices are on the axes of each space group's standard setting. Each crystal was relaxed beforehand in r²SCAN+rVV10 in VASP. The learned potential PET-MAD ranked its faces and endings, and with D3 chose the arrangement, and but for magnetic metals and some other magnets set the film's thinning and inner displacements and each slab's far face, which DFT holds as they are. r²SCAN+rVV10 in our DFT code (PAW, 480 eV, dipole correction) relaxed up to 6 Å on each side of the interface, and the same atoms of each slab alone, for up to three pairs of endings. The values are those of the pair with the highest work of separation less the cost of its two cuts, which is the potential's less what the bare slabs gain in DFT. Band edges are those of the unstrained bulk crystals in HSE06, plus any spin–orbit shift from r²SCAN in VASP, lined up by the atoms' potentials in each slab's middle, and followed to the interface along any field there.", "check_against_measurements": {"summary": "The valence offsets were compared with published measurements on 103 pairs, whatever face was measured, and the conduction offsets on 40, many of them derived from measured gaps. They were 0.91 and 0.93 eV off (root mean square). Half of the valence offsets were within 0.38 eV, but 19 missed by over 1 eV, and the worst by 3.9 eV. Sorted afterwards, those with a face that is said to be made neutral by a partly filled plane, or with a warning of a field, did no better than predicting no change, and those with a gap of over 6 eV were about 1.2 eV off. The work and the dipole are unchecked. About a fifth of the library was added after this comparison: most of its magnets, ordered alloys and semimetals, every crystal of over 24 atoms, and those with Pr, Nd or a noble gas.", "properties": {"valence offset": {"bar": "missed, with a mean error in a change of 0.92 eV, against a bar of 0.35 and 1.76 for predicting no change", "least_change_taken_as_resolved": "0.95 eV"}, "conduction offset": {"bar": "missed, with a mean error in a change of 0.70 eV, against a bar of 0.35 and 1.42 for predicting no change", "least_change_taken_as_resolved": "0.95 eV"}}}, "known_limit": "Our DFT code often warns that a k-mesh, which is shifted off Γ, lacks the crystal's symmetry. For 107 bulk crystals with that warning, the HSE06 gaps were within 0.1 eV of VASP's. Its effect on the slabs is untested.", "warnings": ["Nothing tests how far the two crystals would react in time, or whether this interface could be grown. Other faces, endings or oxygen contents can give very different values."], "caution": "Some of these results are doubtful; see the notes after them.", "substrate": {"formula": "CdO", "space_group": "Fm-3m", "lattice_lengths_A": [4.706, 4.706, 4.706], "face": "(100)", "cells_in_the_ending": 1, "outer_planes_before_relaxing": "CdO, CdO at 2.4 Å", "on_the_relaxed_bare_face": "each element's outermost atom lies at a depth of 0.0 Å for O and 0.0 Å for Cd", "hse06_gap_eV": 0.88, "r2scan_rvv10_gap_without_spin_orbit_coupling_eV": 0.06, "spin_orbit_coupling_included": true, "bare_ionisation_energy_eV": 5.72, "bare_electron_affinity_eV": 4.84}, "film": {"formula": "GaN", "space_group": "P6_3mc", "lattice_lengths_A": [3.182, 3.182, 5.183], "face": "(10-10)", "cells_in_the_ending": 1, "outer_planes_before_relaxing": "GaN, GaN at 0.9 Å, GaN at 2.8 Å", "on_the_relaxed_bare_face": "each element's outermost atom lies at a depth of 0.0 Å for N and 0.2 Å for Ga", "note": "The lattice lengths are the unstrained crystal's, and the bare levels the strained film's.", "hse06_gap_eV": 3.2, "r2scan_rvv10_gap_without_spin_orbit_coupling_eV": 2.32, "spin_orbit_coupling_included": true, "bare_ionisation_energy_eV": 6.44, "bare_electron_affinity_eV": 3.24}, "fit": "2 cells of GaN(10-10) on 3 of CdO(100), with [1-210] along [011], in 33.2 Å² and 116 atoms; the film is strained by +4.6% and −3.7% in the plane and −0.5% along its normal", "values": {"valence_offset_eV": 1.14, "conduction_offset_eV": 3.46, "work_of_separation_J_per_m2": 1.46, "shortest_distance_across_A": 1.95, "interface_dipole_eV": 1.86, "alignment": "a broken gap (type III), with the lower conduction edge in CdO and the higher valence edge in GaN"}, "standard_errors": {"valence_offset_eV": 0.2, "conduction_offset_eV": 0.2, "interface_dipole_eV": 0.2}, "definitions": {"valence_offset_eV": "The film's valence edge less the substrate's.", "conduction_offset_eV": "The film's conduction edge less the substrate's.", "work_of_separation_J_per_m2": "The energy to part the interface into two relaxed slabs, with the film still strained.", "shortest_distance_across_A": "The shortest distance between an atom of the substrate and one of the film.", "interface_dipole_eV": "How far joining raises the film's levels against the substrate's, from where a common vacuum level puts them.", "standard_errors": "Rough allowances for tied endings, a field in a slab, charge in r²SCAN's bands or a semimetal's gap on the k-mesh. They aren't statistical, and leave out the method's own error."}, "search": ["the learned potential PET-MAD, with D3's dispersion, relaxed 32 placings, and has a work of separation of 1.55 J/m² for this one", "CdO ends, before relaxing and in one cell of its face, in CdO, CdO at 2.4 Å", "GaN ends, before relaxing and in one cell of its face, in GaN, GaN at 0.9 Å, GaN at 2.8 Å"], "other_endings": [], "bonding": "shortest distance across 1.95 Å (Ga–O, the film's atom first); contacts within 1.17 times their covalent radii and 0.7 Å of both atoms' shortest: Ga–O 6.0 per nm² at 1.95–1.96 Å, N–Cd 3.0 per nm² at 2.23 Å", "structure": {"cell_A": [[3.327, 0.0, 0.0], [0.0, 9.982, 0.0], [0.0, 0.0, 56.0]], "symbols": "Cd O Cd O Cd O Cd O Cd O Cd O Cd O Cd O Cd O Cd O Cd O Cd O Cd O Cd O Cd O Cd O Cd O Cd O Cd O Cd O Cd O Cd O Cd O Cd O Cd O Cd O Cd O Cd O Cd O Cd O Ga N Ga N Ga N Ga N Ga N Ga N Ga N Ga N Ga N Ga N Ga N Ga N Ga N Ga N Ga N Ga N Ga N Ga N Ga N Ga N Ga N Ga N Ga N Ga N Ga N Ga N Ga N Ga N", "substrate_atoms": 60, "positions_from_the_learned_potential_A": [[1.66, 1.66, 7.59], [3.33, 9.98, 7.58], [3.32, 9.98, 9.91], [1.66, 1.66, 9.92], [1.66, 1.66, 12.25], [0.0, 0.0, 12.25], [0.0, 0.0, 14.6], [1.66, 1.66, 14.6], [1.66, 1.66, 16.96], [0.0, 0.0, 16.96], [0.0, 0.0, 19.31], [1.66, 1.66, 19.31], [1.66, 1.66, 21.66], [0.0, 0.0, 21.66], [0.0, 0.0, 24.02], [1.66, 1.66, 24.02], [1.68, 1.64, 26.39], [0.16, 0.01, 26.93], [0.9, 0.04, 29.1], [1.49, 2.16, 29.38], [1.66, 4.99, 7.59], [3.33, 3.33, 7.58], [3.32, 3.33, 9.91], [1.66, 4.99, 9.92], [1.66, 4.99, 12.25], [0.0, 3.33, 12.25], [0.0, 3.33, 14.6], [1.66, 4.99, 14.6], [1.66, 4.99, 16.96], [0.0, 3.33, 16.96], [0.0, 3.33, 19.31], [1.66, 4.99, 19.31], [1.66, 4.99, 21.66], [0.0, 3.33, 21.66], [0.0, 3.33, 24.02], [1.66, 4.99, 24.02], [1.63, 5.0, 26.21], [3.3, 3.17, 26.33], [3.2, 3.48, 28.67], [1.59, 4.98, 28.32], [1.66, 8.32, 7.59], [3.33, 6.65, 7.58], [3.32, 6.65, 9.91], [1.66, 8.32, 9.92], [1.66, 8.32, 12.25], [0.0, 6.65, 12.25], [0.0, 6.65, 14.6], [1.66, 8.32, 14.6], [1.66, 8.32, 16.96], [0.0, 6.65, 16.96], [0.0, 6.65, 19.31], [1.66, 8.32, 19.31], [1.66, 8.32, 21.66], [0.0, 6.65, 21.66], [0.0, 6.65, 24.02], [1.66, 8.32, 24.02], [1.67, 8.33, 26.43], [3.29, 6.8, 26.33], [3.21, 6.46, 28.7], [1.5, 7.81, 29.27], [2.98, 0.44, 48.19], [2.98, 2.24, 48.42], [1.32, 2.77, 47.65], [1.32, 4.7, 47.6], [1.31, 0.31, 45.68], [1.32, 2.24, 45.71], [2.98, 2.78, 44.85], [2.98, 4.72, 44.86], [2.98, 0.3, 43.0], [2.98, 2.23, 42.98], [1.31, 2.79, 42.1], [1.31, 4.73, 42.12], [1.31, 0.3, 40.26], [1.31, 2.23, 40.24], [2.98, 2.79, 39.36], [2.98, 4.73, 39.38], [2.98, 0.3, 37.52], [2.98, 2.23, 37.5], [1.31, 2.79, 36.62], [1.31, 4.73, 36.64], [1.31, 0.29, 34.78], [1.32, 2.23, 34.77], [2.99, 2.82, 33.89], [2.98, 4.74, 33.93], [2.95, 0.31, 32.09], [3.01, 2.21, 32.06], [1.35, 2.79, 31.21], [1.3, 4.67, 31.25], [2.98, 5.43, 48.19], [2.98, 7.23, 48.42], [1.32, 7.77, 47.65], [1.32, 9.69, 47.6], [1.31, 5.3, 45.68], [1.32, 7.23, 45.71], [2.98, 7.77, 44.85], [2.98, 9.71, 44.86], [2.98, 5.29, 43.0], [2.98, 7.22, 42.98], [1.31, 7.78, 42.1], [1.31, 9.72, 42.12], [1.31, 5.29, 40.26], [1.31, 7.22, 40.24], [2.98, 7.78, 39.36], [2.98, 9.72, 39.38], [2.98, 5.29, 37.52], [2.98, 7.22, 37.5], [1.31, 7.78, 36.62], [1.31, 9.72, 36.64], [1.31, 5.29, 34.76], [1.32, 7.22, 34.76], [2.99, 7.77, 33.87], [2.97, 9.7, 33.95], [2.97, 5.25, 32.0], [3.01, 7.2, 31.99], [1.36, 7.83, 31.18], [1.28, 9.73, 31.3]], "relaxed_positions_A": [[1.66, 1.66, 7.59], [3.33, 9.98, 7.58], [3.32, 9.98, 9.91], [1.66, 1.66, 9.92], [1.66, 1.66, 12.25], [0.0, 0.0, 12.25], [0.0, 0.0, 14.6], [1.66, 1.66, 14.6], [1.66, 1.66, 16.96], [0.0, 0.0, 16.96], [0.0, 0.0, 19.31], [1.66, 1.66, 19.31], [1.66, 1.66, 21.66], [0.0, 0.0, 21.66], [0.0, 0.0, 24.02], [1.66, 1.66, 24.02], [1.69, 1.64, 26.41], [0.11, 0.01, 26.88], [0.81, 0.05, 29.1], [1.51, 2.15, 29.33], [1.66, 4.99, 7.59], [3.33, 3.33, 7.58], [3.32, 3.33, 9.91], [1.66, 4.99, 9.92], [1.66, 4.99, 12.25], [0.0, 3.33, 12.25], [0.0, 3.33, 14.6], [1.66, 4.99, 14.6], [1.66, 4.99, 16.96], [0.0, 3.33, 16.96], [0.0, 3.33, 19.31], [1.66, 4.99, 19.31], [1.66, 4.99, 21.66], [0.0, 3.33, 21.66], [0.0, 3.33, 24.02], [1.66, 4.99, 24.02], [1.63, 5.0, 26.21], [3.31, 3.18, 26.31], [3.21, 3.48, 28.66], [1.59, 4.98, 28.32], [1.66, 8.32, 7.59], [3.33, 6.65, 7.58], [3.32, 6.65, 9.91], [1.66, 8.32, 9.92], [1.66, 8.32, 12.25], [0.0, 6.65, 12.25], [0.0, 6.65, 14.6], [1.66, 8.32, 14.6], [1.66, 8.32, 16.96], [0.0, 6.65, 16.96], [0.0, 6.65, 19.31], [1.66, 8.32, 19.31], [1.66, 8.32, 21.66], [0.0, 6.65, 21.66], [0.0, 6.65, 24.02], [1.66, 8.32, 24.02], [1.68, 8.33, 26.47], [3.3, 6.79, 26.31], [3.22, 6.45, 28.73], [1.52, 7.83, 29.2], [2.99, 0.43, 48.16], [2.99, 2.23, 48.39], [1.32, 2.77, 47.62], [1.32, 4.69, 47.56], [1.32, 0.3, 45.65], [1.32, 2.23, 45.68], [2.99, 2.77, 44.81], [2.98, 4.71, 44.83], [2.98, 0.29, 42.96], [2.99, 2.22, 42.94], [1.32, 2.78, 42.07], [1.32, 4.72, 42.08], [1.32, 0.29, 40.22], [1.32, 2.22, 40.2], [2.99, 2.78, 39.32], [2.98, 4.72, 39.34], [2.98, 0.29, 37.48], [2.99, 2.22, 37.46], [1.32, 2.78, 36.58], [1.32, 4.72, 36.6], [1.31, 0.28, 34.75], [1.33, 2.22, 34.73], [3.0, 2.8, 33.87], [2.98, 4.73, 33.89], [2.95, 0.3, 32.06], [3.02, 2.21, 32.02], [1.36, 2.77, 31.18], [1.31, 4.67, 31.2], [2.99, 5.42, 48.16], [2.99, 7.22, 48.39], [1.32, 7.76, 47.62], [1.32, 9.68, 47.56], [1.32, 5.29, 45.65], [1.32, 7.22, 45.68], [2.99, 7.76, 44.81], [2.98, 9.7, 44.83], [2.98, 5.28, 42.96], [2.99, 7.21, 42.94], [1.32, 7.77, 42.07], [1.32, 9.71, 42.08], [1.32, 5.28, 40.22], [1.32, 7.21, 40.2], [2.99, 7.77, 39.32], [2.98, 9.71, 39.34], [2.98, 5.28, 37.48], [2.99, 7.21, 37.46], [1.32, 7.77, 36.58], [1.32, 9.71, 36.6], [1.32, 5.28, 34.74], [1.33, 7.21, 34.71], [3.0, 7.76, 33.84], [2.97, 9.69, 33.91], [2.98, 5.24, 31.97], [3.02, 7.19, 31.94], [1.37, 7.84, 31.15], [1.28, 9.73, 31.25]], "largest_force_eV_per_A": 0.02}, "notes_on_the_results": {"warnings": ["The slab of CdO carries a field, by which its levels are put 0.22 eV lower at the interface than in its middle. The values are less sure for that.", "r²SCAN all but closes CdO's gap, so its edges are less sure.", "In r²SCAN's narrower gaps the two crystals' bands overlap, so charge that passes between them may make the offsets too small."]}, "run_times": ["structure search with the learned potential PET-MAD and D3 (116 atoms): 150 s on 16 vCPUs (AMD EPYC).", "r²SCAN+rVV10 potentials and edges of a bulk crystal in our DFT code, 2 runs (2 to 4 atoms): 6 s each on 16 vCPUs (AMD EPYC, Intel Xeon).", "HSE06 band edges of a bulk crystal in our DFT code, 2 runs (2 to 4 atoms): 5 to 9 s each on 16 vCPUs (AMD EPYC, Intel Xeon).", "r²SCAN+rVV10 relaxation of a slab in our DFT code, 3 runs (56 to 116 atoms): 42 to 425 s each on 16 vCPUs (AMD EPYC).", "r²SCAN+rVV10 single point of a slab in our DFT code, 3 runs (56 to 116 atoms): 35 to 120 s each on 16 vCPUs (AMD EPYC)."]}